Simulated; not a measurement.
{"step": "SiHI* → SiI* + H*", "face": "CsCl-type RuSi(110)", "method": "r²SCAN+rVV10 single points in two plane-wave PAW programs, our DFT code and VASP 6.6.1 (at 600 eV, mostly on its GW or hard potentials, with real-space projectors and from a rough start in RPBE), on a saddle and the minima on its two sides, as rev-vdW-DF2 made them from a learned potential's path. They share the slab of 64 atoms, the k-mesh and the smearing. Both values are without spin, so that they can be compared. rev-vdW-DF2 found no moment at the saddle, though r²SCAN may have a lower, magnetic state. The minima needn't be the lowest states of the reactants and products, and a star marks what is adsorbed. This tests the programs, and says nothing of the functional's own error.", "bonded": {"before": "Si to 2 Ru and 1 Si; H to 1 Ru", "top": "Si to 2 Ru and 2 Si; H to 1 Ru", "after": "Si to 2 Ru and 2 Si; H to 1 Ru"}, "top_above_the_minimum_before_it_eV": {"our DFT code": 0.312, "VASP": 0.316, "difference": "0.004 eV, 1.3% of their mean size"}, "top_above_the_minimum_after_it_eV": {"our DFT code": 0.294, "VASP": 0.296, "difference": "0.002 eV, 0.7% of their mean size"}, "run_times": ["r²SCAN+rVV10 single point on a slab in our DFT code, with a search for lower electronic states, 3 runs (67 atoms): 68 to 96 s each on 16 vCPUs (AMD EPYC)."]}